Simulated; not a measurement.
{"formula": "YTi2Zn9", "space_group": "R-3m", "property": "plasma frequency and Fermi velocity", "method": {"name": "r²SCAN", "program": "The DFT code and BoltzTraP2 26.3.1", "known_error": "In our tests on 28 metals, its plasma frequencies missed the measured ones by 13% in the median and were mostly too high, most of all in the magnets Fe and FeSn, at 1.7 and 2.6 times the measured."}, "notes": ["BoltzTraP2 interpolated the bands from 290 irreducible k-points. The sums over the Fermi surface are at 300 K, without spin–orbit coupling. The plasma frequency is Drude's, unscreened. All electrons are taken to have one mean free path λ, which isn't calculated. Correlations that make electrons heavier are left out.", "These are the figures of the magnetic order that is given, and can change much with that order.", "The remaining notes are on the crystal's structure and ground state.", "r²SCAN can give a metal moments that are too large, or that the real one lacks, and can choose the wrong order."], "values": {"plasma_frequency_eV": 3.71, "rms_fermi_velocity_1e5_m_per_s": 5.0, "resistivity_times_mean_free_path_1e-16_ohm_m2": 19.1, "lowest_plasma_frequency_eV": 3.56, "highest_plasma_frequency_eV": 3.78, "resistivity_times_mean_free_path_along_best_axis_1e-16_ohm_m2": 18.5, "resistivity_times_mean_free_path_along_worst_axis_1e-16_ohm_m2": 20.5, "spin_polarisation_of_current_percent": -18}, "structure": {"cell": {"a": 5.124, "c": 24.708}, "sites": [["Y", "3a", 0, 0, 0], ["Ti", "6c", 0, 0, 0.1474], ["Zn", "3b", 0, 0, 0.5], ["Zn", "6c", 0, 0, 0.3349], ["Zn", "18h", 0.1632, 0.8368, 0.2471]], "relaxed_in": "r²SCAN", "starting_structure": "a guess, made by putting other elements into a known structure and scaling its cell"}, "ground_state": {"method": "r²SCAN", "program": "dft", "energy_above_hull_meV_per_atom": 12, "magnetic_order": "ferromagnetic"}, "notes_on_the_results": {"notes": ["The plasma frequency is 3.78 eV in the ab plane and 3.56 along c, with a root mean square of 3.71.", "The resistivity times λ is 18.5 × 10⁻¹⁶ Ω m² in the ab plane and 20.5 along c, with a harmonic mean of 19.1.", "The mean plasma frequency is 2.37 eV for the majority spin and 2.85 eV for the minority spin, which add in squares. In these sums the two spins have 0.16 and 0.17 states per eV and atom, with root-mean-square velocities of 4.61 and 5.34 × 10⁵ m/s. With one relaxation time, the current's spin polarisation is 18%, in favour of the minority spin."]}, "run_times": {"this_property": ["r²SCAN single point with band energies, 5 runs (12 atoms, 512 k-points, spin-polarised): from 15 s (bands at 58 k-points) to 49 s (bands at 320 k-points) on 16 vCPUs (AMD EPYC), summing to 2.7 min.", "BoltzTraP2, band interpolation and Boltzmann transport, 3 runs (12 atoms, 12 bands): from 7 s (58 irreducible k-points) to 9 s (290 irreducible k-points) on 4 vCPUs (AMD EPYC), summing to 23 s.", "Together these used 44 vCPU-minutes."]}}